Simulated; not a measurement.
{"property": "how strain changes a point defect's energies", "host": "germanium", "formula": "Ge", "defect": "Bi on a site of Ge paired with C on a site of Ge", "symbol": "Bi_Ge–C_Ge", "method": "Plane-wave PAW DFT, in a supercell of 256 sites with one k-point away from Γ, Gaussian smearing of 0.01 eV and no symmetry, at 0 K and without vibrations, dispersion or spin–orbit coupling. Each charge starts from its own lowest site, structure and spin, which a search of many sites, rebonded shapes and random moves had found in r²SCAN and HSE06, without strain and with an older build. HSE06 relaxed the atoms to 0.005 eV/Å without strain, and to 0.01 at each strain of the series. DD-r²SCAN and r²SCAN each moved the atoms again, without strain. Each method has its own lattice and elastic constants, and its cutoff's middle is 390 eV in HSE06, 450 eV in DD-r²SCAN and 450 eV in r²SCAN. DD-r²SCAN is a dielectric-dependent global hybrid on r²SCAN, whose 5.8% of exact exchange is the inverse of r²SCAN's optical permittivity. Each relaxed cell was searched for lower electronic states, with an open shell's net spin held. A strained one starts from the unstrained structure and magnetic order, so another form may come lower under strain. Dipoles come from the stress less the perfect supercell's, averaged over the defect's own symmetry. Charged formation energies have Kumagai and Oba's correction, with r²SCAN's static permittivity and its slope in the strain. Their dipoles take the band edge's own slope, in place of the program's estimated offset.", "known_error": "Against measurements, and as a share of their mean size, HSE06 missed the volumes of 12 dopants in Si, Ge, GaAs and diamond by 20% on average, the pressure shifts of 16 levels in Si, Ge, GaAs and InP by 19%, and the traceless dipoles of 6 defects in Si and diamond by 26%, with every clear sign right. Most of those levels' shifts are largely the band's own. No other host was checked, and so no oxide or nitride.", "definitions": "Strain and stress are positive in tension. The conventional cell's a lies along x and its b in the plane of x and y, and tensors are listed as xx, yy, zz, yz, xz and xy. The elastic dipole is minus the formation energy's slope in the strain, with the atoms' chemical potentials fixed. The relaxation volume is that energy's slope in the pressure, where 1 Å³ is 6.24 meV/GPa. It's the crystal's change of volume at a fixed number of sites. An atom's listed neighbours are only its nearest, and may leave out bonds that are over about a tenth longer. A charged defect's values depend on where its electrons go, and have the Fermi level tied to the valence band's top unless they name the conduction band. Where a strain splits either edge, dipoles and slopes take its mean, while the series takes the highest valence state and the lowest conduction one. Germanium's gap and conduction edge are taken at L, as in the real crystal, though a method can put Γ lower. Under biaxial strain the crystal is a film on the named plane with a free face, and under uniaxial stress a bar along the named direction with free sides, both by linear elasticity. Slopes are for the printed orientation under each equivalent plane or direction. The series takes at each sign the one that lowers the energy most, as if the defect could turn. Each charge is oriented and turned by itself, so the difference of two charges' printed slopes needn't be a level's.", "notes": ["In this host relaxation volumes, and the slopes that follow from them, depend on the supercell's size. In r²SCAN a larger supercell changed 9 of 13 tested states' relaxation volumes in this host by 12 to 36%."], "host_crystal": {"space_group": "Fd-3m", "a_b_c_Å": {"HSE06": [5.686, 5.686, 5.686], "DD-r²SCAN": [5.667, 5.667, 5.667], "r²SCAN": [5.676, 5.676, 5.676]}, "volume_per_atom_Å3": {"HSE06": 22.98, "DD-r²SCAN": 22.75, "r²SCAN": 22.86}, "bulk_modulus_GPa": {"HSE06": 72, "DD-r²SCAN": 74, "r²SCAN": 72}, "elastic_constants_in_HSE06_GPa": {"C11": 128, "C12": 44, "C44": 68}, "band_gap_eV": {"HSE06": 0.74, "DD-r²SCAN": 0.67, "r²SCAN": 0.43}, "gap_under_pressure_meV_per_GPa": {"HSE06": 50.6, "DD-r²SCAN": 48.3, "r²SCAN": 46.5}, "dipole_to_add_per_unit_charge_for_the_conduction_band_in_HSE06_eV": [3.7, 3.7, 3.7, 0.0, 0.0, 0.0]}, "states": [{"charge": 1, "net_spin_μB": 0, "structure_in_HSE06": {"point_group_within_0.04_Å": "3m", "in_words": "One C has 3 Ge at 2.09 Å and 1 Bi at 2.37 Å, and lies 0.19 Å from a site of Ge, which in the perfect crystal has 4 neighbours at a mean 2.46 Å. One Bi has 1 C at 2.37 Å and 3 Ge at 2.74 Å, and lies 0.28 Å from a site of Ge, which in the perfect crystal has 4 neighbours at a mean 2.46 Å. The host's other largest moves are Ge by 0.32 Å, Ge by 0.32 Å and Ge by 0.32 Å.", "nearest_atoms_Å": ["C -0.69 -0.68 0.68", "Bi 0.69 0.68 -0.68", "Ge -1.84 -1.84 -0.62", "Ge 0.62 -1.84 1.84", "Ge -1.84 0.62 1.84", "Ge 2.35 -0.71 -2.35", "Ge -0.71 2.35 -2.35", "Ge 2.35 2.35 0.71"]}, "Bader_charges_and_volumes_in_HSE06": "C -1.24 e and 15.7 Å³; Bi +0.30 e and 31.0 Å³", "elastic_dipole_eV": {"HSE06": [-4.5, -4.5, -4.5, -0.7, -0.7, 0.7], "DD-r²SCAN": [-3.7, -3.7, -3.7, -0.8, -0.8, 0.8], "r²SCAN": [-3.5, -3.5, -3.5, -0.8, -0.8, 0.8]}, "relaxation_volume_Å3": {"HSE06": -9.9, "DD-r²SCAN": -8.1, "r²SCAN": -7.8}, "relaxation_volume_with_the_Fermi_level_at_the_conduction_band_Å3": {"HSE06": -1.8, "DD-r²SCAN": -0.4, "r²SCAN": -0.4}, "slopes_of_the_formation_energy": {"meV_per_%_of_biaxial_strain": {"(0 0 1), (0 1 0), (1 0 0)": {"HSE06": 58, "DD-r²SCAN": 49, "r²SCAN": 46}}, "meV_per_%_of_strain_under_uniaxial_stress": {"[1 1 0], [1 0 -1], [0 1 -1]": {"HSE06": 21, "DD-r²SCAN": 16, "r²SCAN": 15}, "[1 -1 0], [0 1 1], [1 0 1]": {"HSE06": 36, "DD-r²SCAN": 32, "r²SCAN": 30}}}}, {"charge": 0, "net_spin_μB": 1, "structure_in_HSE06": {"point_group_within_0.04_Å": "3m", "in_words": "One Bi has 1 C at 2.60 Å and 3 Ge at 2.73 Å, and lies 0.33 Å from a site of Ge, which in the perfect crystal has 4 neighbours at a mean 2.46 Å. One C has 3 Ge at 2.03 Å, and lies 0.46 Å from a site of Ge, which in the perfect crystal has 4 neighbours at a mean 2.46 Å. The host's other largest moves are Ge by 0.33 Å, Ge by 0.33 Å and Ge by 0.33 Å. The largest moments, in μB, are 0.31 on C.", "nearest_atoms_Å": ["Bi -0.75 0.75 -0.75", "C 0.75 -0.75 0.75", "Ge 1.79 -1.79 -0.65", "Ge -0.65 -1.79 1.79", "Ge 1.79 0.65 1.79", "Ge -2.45 2.45 0.54", "Ge -2.45 -0.54 -2.45", "Ge 0.54 2.45 -2.45"]}, "Bader_charges_and_volumes_in_HSE06": "Bi +0.28 e and 31.3 Å³; C -1.27 e and 15.8 Å³", "elastic_dipole_eV": {"HSE06": [-3.4, -3.4, -3.4, -3.5, 3.5, -3.5], "DD-r²SCAN": [-2.8, -2.8, -2.8, -3.6, 3.6, -3.6], "r²SCAN": [-2.5, -2.5, -2.5, -3.3, 3.3, -3.3]}, "relaxation_volume_Å3": {"HSE06": -7.5, "DD-r²SCAN": -6.1, "r²SCAN": -5.6}, "slopes_of_the_formation_energy": {"meV_per_%_of_biaxial_strain": {"(0 0 1), (0 1 0), (1 0 0)": {"HSE06": 44, "DD-r²SCAN": 36, "r²SCAN": 33}}, "meV_per_%_of_strain_under_uniaxial_stress": {"[1 1 0], [1 0 -1], [0 1 1]": {"HSE06": 58, "DD-r²SCAN": 55, "r²SCAN": 50}, "[1 -1 0], [1 0 1], [0 1 -1]": {"HSE06": -14, "DD-r²SCAN": -19, "r²SCAN": -18}}}}, {"charge": -1, "net_spin_μB": 0, "structure_in_HSE06": {"point_group_within_0.04_Å": "3m", "in_words": "One Bi has 3 Ge at 2.72 Å and 1 C at 2.83 Å, and lies 0.35 Å from a site of Ge, which in the perfect crystal has 4 neighbours at a mean 2.46 Å. One C has 3 Ge at 1.97 Å, and lies 0.71 Å from a site of Ge, which in the perfect crystal has 4 neighbours at a mean 2.46 Å. The host's other largest moves are Ge by 0.37 Å, Ge by 0.37 Å and Ge by 0.37 Å.", "nearest_atoms_Å": ["Bi -0.82 0.82 -0.82", "C 0.82 -0.82 0.82", "Ge 1.73 -1.73 -0.68", "Ge -0.68 -1.73 1.73", "Ge 1.73 0.68 1.73", "Ge -2.53 2.53 0.41", "Ge -2.53 -0.41 -2.53", "Ge 0.41 2.53 -2.53"]}, "Bader_charges_and_volumes_in_HSE06": "Bi +0.29 e and 31.4 Å³; C -1.41 e and 16.1 Å³", "elastic_dipole_eV": {"HSE06": [-2.3, -2.3, -2.3, -5.0, 5.0, -5.0], "DD-r²SCAN": [-1.6, -1.6, -1.6, -4.9, 4.9, -4.9], "r²SCAN": [-1.0, -1.0, -1.0, -4.6, 4.6, -4.6]}, "relaxation_volume_Å3": {"HSE06": -5.1, "DD-r²SCAN": -3.4, "r²SCAN": -2.2}, "relaxation_volume_with_the_Fermi_level_at_the_conduction_band_Å3": {"HSE06": -13.2, "DD-r²SCAN": -11.1, "r²SCAN": -9.6}, "slopes_of_the_formation_energy": {"meV_per_%_of_biaxial_strain": {"(0 0 1), (0 1 0), (1 0 0)": {"HSE06": 30, "DD-r²SCAN": 20, "r²SCAN": 13}}, "meV_per_%_of_strain_under_uniaxial_stress": {"[1 1 0], [1 0 -1], [0 1 1]": {"HSE06": 66, "DD-r²SCAN": 60, "r²SCAN": 53}, "[1 -1 0], [1 0 1], [0 1 -1]": {"HSE06": -37, "DD-r²SCAN": -40, "r²SCAN": -41}}}}], "levels": [{"transition": "(+1/0)", "above_the_valence_band_eV": {"HSE06": 0.41, "DD-r²SCAN": 0.28, "r²SCAN": 0.16}, "growth_of_its_distance_from_the_valence_band_meV_per_GPa": {"HSE06": 15, "DD-r²SCAN": 13, "r²SCAN": 14}, "growth_of_its_distance_from_the_conduction_band_meV_per_GPa": {"HSE06": 36, "DD-r²SCAN": 35, "r²SCAN": 33}}, {"transition": "(0/-1)", "above_the_valence_band_eV": {"HSE06": 0.61, "DD-r²SCAN": 0.55, "r²SCAN": 0.38}, "growth_of_its_distance_from_the_valence_band_meV_per_GPa": {"HSE06": 15, "DD-r²SCAN": 17, "r²SCAN": 21}, "growth_of_its_distance_from_the_conduction_band_meV_per_GPa": {"HSE06": 35, "DD-r²SCAN": 32, "r²SCAN": 25}}], "agreement_of_the_methods": "Each of the defect's volumes and slopes has 3 methods. Of the 18 that aren't close to zero, they agree on every sign, and their range is a median 25% of the largest size. They agree on the order of the charges' volumes.", "series_in_HSE06": {"hydrostatic_pressure": {"volume_change_%": [-1.5, 0.0, 1.5], "pressure_GPa": [1.13, 0.0, -1.04], "band_gap_eV": [0.796, 0.74, 0.686], "charge_+1": {"change_in_formation_energy_meV": [-69, 0, 66], "the_same_at_the_conduction_band_meV": [-13, 0, 11], "mean_distance_from_C_to_its_3_nearest_Ge_Å": [2.077, 2.087, 2.097], "mean_distance_from_Bi_to_its_1_nearest_C_Å": [2.359, 2.371, 2.383]}, "charge_0": {"change_in_formation_energy_meV": [-53, 0, 49], "mean_distance_from_Bi_to_its_1_nearest_C_Å": [2.585, 2.599, 2.614], "mean_distance_from_C_to_its_3_nearest_Ge_Å": [2.022, 2.031, 2.04]}, "charge_-1": {"change_in_formation_energy_meV": [-37, 0, 30], "mean_distance_from_Bi_to_its_3_nearest_Ge_Å": [2.711, 2.722, 2.733], "mean_distance_from_C_to_its_3_nearest_Ge_Å": [1.961, 1.969, 1.978]}, "(+1/0)_above_the_valence_band_eV": [0.422, 0.406, 0.389], "(0/-1)_above_the_valence_band_eV": [0.628, 0.612, 0.593]}, "biaxial_strain_on_(0 0 1)_unless_another_is_named": {"strain_%": [-2.0, -1.0, 0.0, 1.0, 2.0], "stress_GPa": [-3.05, -1.47, 0.0, 1.36, 2.62], "volume_change_per_unit_strain": 1.3, "band_gap_eV": [0.715, 0.735, 0.74, 0.598, 0.45], "rise_of_the_valence_top_beyond_its_mean_slope_meV": [101, 48, 0, 91, 179], "what_spin–orbit_coupling_would_add_to_that_rise_meV": [1, 0, 0, -35, -54], "charge_+1": {"change_in_formation_energy_meV": [-29, -14, 0, 146, 283], "the_same_at_the_conduction_band_meV": [-54, -19, 0, 4, -8], "mean_distance_from_C_to_its_3_nearest_Ge_Å": [2.069, 2.078, 2.087, 2.095, 2.104], "mean_distance_from_Bi_to_its_1_nearest_C_Å": [2.351, 2.361, 2.371, 2.381, 2.391]}, "charge_0": {"change_in_formation_energy_meV": [-113, -50, 0, 39, 66], "mean_distance_from_Bi_to_its_1_nearest_C_Å": [2.573, 2.585, 2.599, 2.612, 2.612], "mean_distance_from_C_to_its_3_nearest_Ge_Å": [2.015, 2.023, 2.031, 2.039, 2.048]}, "charge_-1": {"change_in_formation_energy_meV": [-202, -88, 0, -72, -160], "mean_distance_from_Bi_to_its_3_nearest_Ge_Å": [2.703, 2.713, 2.722, 2.732, 2.745], "mean_distance_from_C_to_its_3_nearest_Ge_Å": [1.955, 1.962, 1.969, 1.977, 1.99]}, "(+1/0)_above_the_valence_band_eV": [0.322, 0.369, 0.406, 0.299, 0.19], "(0/-1)_above_the_valence_band_eV": [0.524, 0.575, 0.612, 0.502, 0.386]}, "uniaxial_stress_along_[1 1 0]_unless_another_is_named": {"strain_%": [-1.0, 0.0, 1.0], "stress_GPa": [-1.42, 0.0, 1.35], "volume_change_per_unit_strain": 0.64, "band_gap_eV": [0.639, 0.74, 0.616], "rise_of_the_valence_top_beyond_its_mean_slope_meV": [68, 0, 44], "what_spin–orbit_coupling_would_add_to_that_rise_meV": [-27, 0, -12], "charge_+1": {"direction": ["[1 -1 0]", null, "[1 1 0]"], "change_in_formation_energy_meV": [30, 0, 63], "the_same_at_the_conduction_band_meV": [-71, 0, -61], "mean_distance_from_C_to_its_3_nearest_Ge_Å": [2.081, 2.087, 2.089], "mean_distance_from_Bi_to_its_1_nearest_C_Å": [2.371, 2.371, 2.382]}, "charge_0": {"direction": ["[1 1 0]", null, "[1 -1 0]"], "change_in_formation_energy_meV": [-61, 0, -19], "mean_distance_from_Bi_to_its_1_nearest_C_Å": [2.614, 2.599, 2.628], "mean_distance_from_C_to_its_3_nearest_Ge_Å": [2.024, 2.031, 2.032]}, "charge_-1": {"direction": ["[1 1 0]", null, "[1 -1 0]"], "change_in_formation_energy_meV": [-139, 0, -89], "mean_distance_from_Bi_to_its_3_nearest_Ge_Å": [2.716, 2.722, 2.725], "mean_distance_from_C_to_its_3_nearest_Ge_Å": [1.964, 1.969, 1.971]}, "(+1/0)_above_the_valence_band_eV": [0.315, 0.406, 0.323], "(0/-1)_above_the_valence_band_eV": [0.534, 0.612, 0.542]}}, "run_times": ["HSE06 relaxation and search for lower states of the perfect supercell, in the DFT code (256 atoms): 84 s on one H200.", "HSE06 relaxation and search for lower states, in the DFT code, 3 runs (256 atoms): 89 to 108 s each on one H100.", "HSE06 relaxations and searches for lower states under strain of the perfect supercell, in the DFT code, 4 runs (256 atoms): 146 to 266 s each on one H200.", "HSE06 relaxations and searches for lower states under strain, in the DFT code, 3 runs (256 atoms): 648 to 835 s each on one H100.", "DD-r²SCAN relaxation and search for lower states of the perfect supercell, in the DFT code (256 atoms): 108 s on one H200.", "DD-r²SCAN relaxation and search for lower states, in the DFT code, 3 runs (256 atoms): 106 to 118 s each on one H100.", "r²SCAN relaxation and search for lower states of the perfect supercell, in the DFT code (256 atoms): 252 s on 32 vCPUs (AMD EPYC).", "r²SCAN relaxation and search for lower states, in the DFT code, 3 runs (256 atoms): 577 to 879 s each on 32 vCPUs (AMD EPYC 9755, Intel Xeon 6975P-C)."]}